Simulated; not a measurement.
{"material": "amorphous Ge₂₁Se₆₀S₁₉", "family": "chalcogenide glasses", "design": {"Ge": 21, "As": 0, "Sb": 0, "Si": 0, "Ga": 0, "chalcogens": {"Se": 76, "S": 24}}, "nominal_atomic_percent": {"Ge": 21, "Se": 60.04, "S": 18.96}, "method": "One small cell of this glass, which a learned potential quenched from the melt. r²SCAN-D3 in the DFT code relaxed the atoms without spin, in a cell whose volume the potential had set, and HSE06 was run on the result. A gap lies between a cell's highest filled and lowest empty levels at Γ. The gap without tail states leaves about four orbitals per hundred atoms out of each band. The formation energy is from the elements' crystals, with no correction. The quench is many orders of magnitude faster than any real melt's, and the glass has no hydrogen or pores, so a deposited film may be denser or lighter. This composition may crystallise or unmix when it is really melted. In tests r²SCAN-D3 lowered the potential's resting cells by 20 to 75 meV/atom, so the potential's structures are approximate.", "check_against_measurements": "None of these values has been checked against measurements.", "atoms_in_the_cell": {"Ge": 17, "S": 15, "Se": 48}, "shows_crystalline_order": false, "formation_energy_ev_per_atom": -0.124, "r2scan_gap_ev": 1.483, "r2scan_gap_without_tail_states_ev": 1.94, "hse06_gap_ev": 2.134, "hse06_gap_without_tail_states_ev": 2.6, "relaxation": {"converged": true, "steps": 20, "energy_change_ev": -2.168, "largest_force_left_ev_per_angstrom": 0.04}, "structure_from_the_learned_potential": {"cubic_cell_side_angstrom": 13.691, "positions_angstrom": {"Ge": [[4.259, 8.358, 2.085], [10.128, 2.339, 7.509], [4.252, 3.876, 8.33], [1.62, 0.748, 11.914], [4.023, 4.927, 2.239], [12.73, 3.19, 11.911], [10.792, 2.042, 4.179], [2.898, 3.189, 5.178], [4.661, 0.476, 4.399], [12.856, 1.492, 9.58], [4.738, 2.005, 10.63], [8.972, 9.994, 9.515], [10.744, 9.127, 6.645], [7.624, 3.041, 8.994], [5.213, 10.248, 9.828], [0.346, 8.858, 5.865], [5.142, 11.485, 2.446]], "S": [[3.604, 7.324, 8.999], [9.004, 9.537, 3.742], [6.95, 2.196, 10.957], [6.686, 10.742, 0.987], [1.192, 0.552, 9.716], [6.675, 5.763, 12.099], [11.422, 4.704, 12.898], [11.695, 1.245, 11.475], [8.932, 10.246, 7.297], [2.046, 10.701, 8.302], [5.035, 2.606, 4.893], [9.749, 3.706, 9.246], [10.772, 3.596, 5.777], [10.054, 0.067, 4.94], [8.031, 1.53, 7.381]], "Se": [[11.497, 7.504, 8.223], [12.95, 9.24, 2.349], [2.452, 13.358, 4.82], [4.433, 1.489, 8.337], [3.975, 0.496, 12.257], [5.422, 3.483, 0.931], [2.713, 4.872, 6.832], [7.044, 5.144, 0.519], [7.236, 11.32, 10.46], [4.283, 7.778, 4.398], [12.992, 1.696, 3.338], [12.494, 10.632, 6.137], [8.953, 7.669, 10.042], [13.262, 3.832, 9.679], [10.437, 4.994, 2.535], [7.678, 7.735, 12.056], [5.488, 8.313, 8.458], [3.374, 7.472, 11.192], [6.252, 12.941, 5.656], [6.518, 8.574, 1.296], [10.241, 7.954, 4.61], [9.111, 13.011, 3.097], [5.678, 10.858, 4.711], [0.986, 12.942, 1.371], [0.973, 2.68, 13.175], [5.408, 5.744, 4.016], [6.394, 4.889, 8.128], [0.741, 12.398, 12.801], [12.37, 4.868, 1.196], [13.667, 7.021, 7.349], [3.975, 9.673, 11.787], [10.374, 11.036, 2.798], [3.898, 11.876, 8.643], [11.74, 0.606, 7.703], [3.225, 6.655, 0.822], [1.615, 1.419, 6.112], [5.043, 0.123, 2.093], [2.07, 3.801, 3.035], [12.485, 13.532, 1.971], [9.478, 2.843, 2.372], [12.328, 8.382, 12.543], [3.11, 10.406, 1.851], [2.509, 9.743, 6.356], [0.542, 7.822, 3.698], [10.916, 10.255, 12.536], [0.395, 8.989, 0.289], [3.628, 4.097, 10.626], [11.025, 10.96, 10.31]]}}, "structure_relaxed_by_dft": {"cubic_cell_side_angstrom": 13.691, "positions_angstrom": {"Ge": [[4.066, 8.332, 2.211], [10.22, 2.295, 7.607], [4.468, 3.888, 8.313], [1.824, 0.636, 11.932], [4.073, 4.941, 2.068], [13.152, 3.307, 12.001], [10.896, 1.873, 4.267], [3.123, 3.166, 5.111], [4.861, 0.328, 4.524], [12.975, 1.522, 9.734], [4.912, 1.973, 10.582], [8.834, 9.881, 9.555], [10.427, 9.084, 6.455], [7.762, 3.046, 9.057], [5.003, 10.199, 9.718], [0.091, 8.896, 5.965], [5.375, 11.362, 2.506]], "S": [[3.321, 7.432, 8.915], [9.091, 9.601, 3.056], [7.081, 2.271, 11.047], [6.635, 10.437, 0.924], [1.224, 0.408, 9.789], [6.325, 6.02, 12.196], [12.31, 5.145, 12.922], [11.916, 1.457, 11.706], [8.62, 10.068, 7.317], [1.931, 10.952, 8.097], [5.242, 2.485, 4.905], [9.886, 3.74, 9.274], [10.871, 3.478, 5.822], [9.946, 0.012, 5.058], [8.156, 1.459, 7.528]], "Se": [[11.11, 7.113, 7.639], [13.526, 9.667, 2.508], [2.563, 13.393, 4.735], [4.77, 1.524, 8.256], [4.183, 0.28, 12.049], [5.386, 3.511, 0.657], [2.99, 4.878, 6.734], [7.24, 4.838, 0.253], [7.05, 11.244, 10.354], [4.072, 7.479, 4.438], [13.137, 1.579, 3.552], [12.188, 10.634, 6.21], [8.942, 7.65, 10.358], [13.468, 3.847, 9.704], [10.516, 4.789, 2.358], [7.354, 7.903, 12.177], [5.34, 8.236, 8.417], [3.432, 7.336, 11.092], [6.45, 12.753, 5.73], [6.429, 8.374, 1.736], [10.042, 8.092, 4.329], [9.001, 12.973, 3.189], [5.729, 10.727, 4.803], [0.683, 12.921, 1.434], [1.454, 2.664, 13.119], [5.594, 5.863, 3.662], [6.604, 4.893, 8.147], [0.77, 12.409, 12.88], [12.628, 4.866, 1.409], [13.45, 7.402, 7.775], [3.511, 9.675, 11.514], [10.444, 11.294, 2.453], [3.858, 11.885, 8.425], [11.82, 0.55, 7.95], [2.96, 6.699, 0.881], [1.838, 1.456, 6.103], [5.346, 13.681, 2.219], [2.22, 3.784, 3.025], [12.411, 0.614, 1.506], [9.691, 2.575, 2.319], [11.221, 8.625, 13.293], [3.186, 10.491, 2.053], [2.227, 9.845, 6.129], [0.166, 7.713, 3.913], [10.404, 10.713, 12.63], [13.454, 8.919, 0.322], [3.638, 3.982, 10.541], [10.798, 11.003, 10.328]]}}, "run_times": ["a learned potential's quench at 0.5 K/ps in LAMMPS, 4 melts to a run, 4 runs (400 to 401 atoms): 4,556 to 4,657 s each on 4 vCPUs (AMD EPYC, Intel Xeon).", "a learned potential's quench of 6 small cells in LAMMPS (80 atoms): 283 s on 4 vCPUs (Intel Xeon).", "r²SCAN-D3 relaxation, 6 runs (78 to 80 atoms): 217 to 515 s each on 16 vCPUs (AMD EPYC, Intel Xeon).", "r²SCAN-D3 single point, 6 runs (78 to 80 atoms): 9 to 36 s each on 16 vCPUs (AMD EPYC, Intel Xeon).", "HSE06 single point, 6 runs (78 to 80 atoms): 28 to 117 s each on 16 vCPUs (AMD EPYC, Intel Xeon)."]}